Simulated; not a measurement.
{"subject": "Diffusion of As as an interstitial, or on a site beside an interstitial Si atom, at charge 0, along the Σ7 (321)[-111] symmetric tilt boundary of Si (diamond)", "series": ["Interstitials diffusing along the Σ7 (321)[-111] symmetric tilt boundary of Si (diamond), in which the moving element or its charge changes", "Diffusion of As as an interstitial, or on a site beside an interstitial Si atom, at charge 0, along grain boundaries of Si (diamond), in which the boundary changes"], "method": "Plane-wave PAW r²SCAN, at a cutoff of 390 eV, with no spin–orbit coupling, zero-point energy, tunnelling or entropy. The periodic cell has 252 sites and one defect, 12.2 Å from its images. Its size is fixed, as are the atoms at its second boundary, 15.3 Å away. The perfect crystal's cell has 216 sites, and meshes that are about as dense. A learned potential proposed the defect's forms and the hops between them, some of several atoms at once, within about 4.5 Å of the boundary. An optimiser of ours then relaxed on r²SCAN's forces the forms that might be lowest, and the forms and saddles of the lowest routes, aiming at 0.03 eV/Å, on 3 k-points and with a Gaussian smearing of 0.01 eV. It passed by those of the host's hops that the potential, corrected by the case's DFT results, put about 0.3 eV or more under their route's top. Each relaxed hop was traced from end to end, in steps that move no atom by more than about 0.7 Å, so a short one may have no points but its ends and its top. No frequencies were calculated. Each energy is a single point on 3 k-points, with a search for lower electronic states, extrapolated from a smearing of 0.01 eV. In the hybrids that search is the program's lighter one. The other methods are such single points on r²SCAN's deciding structures, on 3 k-points, scaled to their own volume of Si: HSE06 (300 eV, lengths × 0.999), DD-PBE0 (300 eV, lengths × 1.0024) and PBEsol (300 eV, lengths × 0.9978). Lengths, charges and moments are r²SCAN's. DD-PBE0 is a dielectric-dependent hybrid, whose share of exact exchange, 0.085, is one over r²SCAN's electronic permittivity of the host. Levels are means over the k-points, counted from the perfect crystal's valence edge. One with little share near the defect is the host's. A route is a chain of hops that carries As on without end, at least partly along the named direction, and its migration barrier is its highest point over that defect's lowest form. A guest and its vacancy or extra atom travel together, within about half the cell's width, so routes on which they part are left out. Each migration barrier counts from the lowest state in its own cell, so where the boundary binds the mover it can have a higher one than the crystal and still carry more.", "known_errors": "In random cases with a gap, a second search, twice as hard and on another potential, changed the easiest direction's value by 0.14 eV on average (10% of the mean value), and by over 0.1 eV in 2 of 12, and the other direction's by 0.05 eV on average (3% of the mean value), and by over 0.1 eV in 1 of 10. In tests, mostly of metals' grain boundaries, a new search in a cell of about twice the area changed the easiest direction's value by 0.15 eV on average (8% of the mean value), and by over 0.1 eV in 7 of 12, and the other direction's by 0.13 eV on average (6% of the mean value), and by over 0.1 eV in 3 of 11. One ordered boundary or interface at 0 K isn't a real one, which is more disordered and has many routes.", "lab_check": "Too few measurements could be compared to pass or fail our migration barriers in semiconductors. The mean error of r²SCAN was 1.39 eV for 5 activation energies of guests in polycrystalline Si, two of them of one guest (51% of their size, with 4 of ours too low). A dopant's measured one includes the cost of forming the defect that carries it, which a migration barrier doesn't. Counted instead from the dopant on its site, as we did only afterwards, As's two values are 30 and 33% too low.", "clean_boundary": {"method": "r²SCAN", "crystal": "diamond", "sigma": 7, "disorientation_deg": 38.21, "energy_J_m2": 0.729, "excess_volume_A": 0.06, "work_of_separation_J_m2": 2.62, "roomiest_hole_radius_A": 2.76, "roomiest_hole_radius_in_the_bulk_A": 2.36, "repeat_in_coincidence_cells": 1, "found_by": "A search of 673 trials on interatomic potentials, ranked by the learned PET-MAD, varied the grains' slide, the boundary's number of atoms and its repeat, at the crystal's composition. r²SCAN relaxed the lowest candidates, and this is the lowest of those that ended soundly, or the simplest that ties with it."}, "gap_of_the_perfect_crystal_eV": {"r²SCAN": 0.77, "HSE06": 1.13, "DD-PBE0": 0.99, "PBEsol": 0.47}, "in_the_perfect_crystal": [{"defect": "As as an interstitial, or on a site beside an interstitial Si atom", "searched": {"PET-MAD": {"starts": 104, "forms": 10, "paths": 164}, "r²SCAN": {"forms": 3, "paths": 5, "further_tops_looked_at": 27}}, "forms": [{"form": "A", "As": {"neighbours_A": {"Si": [2.27, 2.27]}, "next_atom_beyond_those_A": 2.71, "Voronoi_volume_A3": 19.9, "from_the_nearest_Si_site_A": 1.5, "moment_muB": 0.35}, "host_atoms_well_off_their_sites": 1, "levels": {"r²SCAN": {"highest_filled": {"eV": 0.02, "share_near_the_defect": 0.5}, "lowest_empty": {"eV": 0.56, "share_near_the_defect": 0.47}, "cell_moment_muB": 1.0}, "HSE06": {"highest_filled": {"eV": 0.11, "share_near_the_defect": 0.54}, "lowest_empty": {"eV": 0.93, "share_near_the_defect": 0.47}, "cell_moment_muB": 1.0}}, "over_the_lowest_form_eV": {"r²SCAN": 0.0}}], "main_hops": [{"hop": 1, "between_forms": ["A", "A"], "atoms_that_move_A": [["As", 1.95]], "As_at_the_top": {"neighbours_A": {"Si": [2.27, 2.27, 2.57, 2.57, 2.92, 2.92]}, "next_atom_beyond_those_A": 3.41, "Voronoi_volume_A3": 19.5, "moment_muB": 0.19}, "levels": {"r²SCAN": {"highest_filled": {"eV": 0.12, "share_near_the_defect": 0.54}, "lowest_empty": {"eV": 0.46, "share_near_the_defect": 0.53}, "cell_moment_muB": 1.0}}, "top_over_its_two_ends_eV": {"r²SCAN": [0.05, 0.05]}, "top_over_the_lowest_form_eV": {"r²SCAN": 0.05}}, {"hop": 2, "between_forms": ["A", "A"], "atoms_that_move_A": [["Si", 1.37], ["As", 0.98]], "As_at_the_top": {"neighbours_A": {"Si": [2.23, 2.33, 2.33]}, "next_atom_beyond_those_A": 2.94, "Voronoi_volume_A3": 19.4, "moment_muB": 0.03}, "levels": {"r²SCAN": {"highest_filled": {"eV": 0.37, "share_near_the_defect": 0.54}, "lowest_empty": {"eV": 0.91, "share_near_the_defect": 0.17}, "cell_moment_muB": 1.0}, "HSE06": {"highest_filled": {"eV": 0.51, "share_near_the_defect": 0.56}, "lowest_empty": {"eV": 1.27, "share_near_the_defect": 0.18}, "cell_moment_muB": 1.0}}, "top_over_its_two_ends_eV": {"r²SCAN": [0.16, 0.16]}, "top_over_the_lowest_form_eV": {"r²SCAN": 0.16}}], "lowest_route_in_any_direction": {"hops_in_a_repeat": 6, "repeat_A": 3.85, "highest_hop": 2, "migration_barrier_eV": {"r²SCAN": 0.16, "HSE06": 0.18, "DD-PBE0": 0.21, "PBEsol": 0.24}}}], "at_the_boundary": [{"defect": "As as an interstitial, or on a site beside an interstitial Si atom", "searched": {"PET-MAD": {"starts": 327, "forms": 138, "paths": 182}, "r²SCAN": {"forms": 4, "paths": 6, "further_tops_looked_at": 4}}, "forms": [{"form": "A", "As": {"height_A": 0.14, "neighbours_A": {"Si": [2.31, 2.31, 2.39]}, "next_atom_beyond_those_A": 3.11, "Voronoi_volume_A3": 22.1, "from_the_nearest_Si_site_A": 1.84, "moment_muB": -0.02}, "host_atoms_well_off_their_sites": 1, "levels": {"r²SCAN": {"highest_filled": {"eV": -0.1, "share_near_the_defect": 0.08}, "lowest_empty": {"eV": 0.68, "share_near_the_defect": 0.08}, "cell_moment_muB": -1.0}, "HSE06": {"highest_filled": {"eV": -0.02, "share_near_the_defect": 0.08}, "lowest_empty": {"eV": 1.02, "share_near_the_defect": 0.08}, "cell_moment_muB": 1.0}}, "over_the_lowest_form_eV": {"r²SCAN": 0.0}}, {"form": "B", "As": {"height_A": 0.09, "neighbours_A": {"Si": [2.31, 2.32]}, "next_atom_beyond_those_A": 3.02, "Voronoi_volume_A3": 24.5, "from_the_nearest_Si_site_A": 1.88, "moment_muB": 0.47}, "levels": {"r²SCAN": {"highest_filled": {"eV": -0.25, "share_near_the_defect": 0.06}, "lowest_empty": {"eV": 0.24, "share_near_the_defect": 0.5}, "cell_moment_muB": 1.0}}, "over_the_lowest_form_eV": {"r²SCAN": 0.23}}, {"form": "C", "As": {"height_A": 0.34, "neighbours_A": {"Si": [2.27, 2.3]}, "next_atom_beyond_those_A": 2.78, "Voronoi_volume_A3": 22.8, "from_the_nearest_Si_site_A": 1.78, "moment_muB": 0.33}, "levels": {"r²SCAN": {"highest_filled": {"eV": 0.01, "share_near_the_defect": 0.44}, "lowest_empty": {"eV": 0.44, "share_near_the_defect": 0.51}, "cell_moment_muB": 1.0}}, "over_the_lowest_form_eV": {"r²SCAN": 1.92}}], "main_hops": [{"hop": 1, "between_forms": ["A", "C"], "atoms_that_move_A": [["As", 2.99], ["Si", 0.96]], "As_at_the_top": {"height_A": 0.23, "neighbours_A": {"Si": [2.41, 2.43, 2.66, 2.74, 2.85]}, "next_atom_beyond_those_A": 3.15, "Voronoi_volume_A3": 21.7, "moment_muB": 0.18}, "levels": {"r²SCAN": {"highest_filled": {"eV": 0.32, "share_near_the_defect": 0.52}, "lowest_empty": {"eV": 0.68, "share_near_the_defect": 0.5}, "cell_moment_muB": 1.0}, "HSE06": {"highest_filled": {"eV": 0.43, "share_near_the_defect": 0.54}, "lowest_empty": {"eV": 1.03, "share_near_the_defect": 0.51}, "cell_moment_muB": 1.0}}, "top_over_its_two_ends_eV": {"r²SCAN": [2.35, 0.42]}, "top_over_the_lowest_form_eV": {"r²SCAN": 2.35}}, {"hop": 2, "between_forms": ["B", "C"], "atoms_that_move_A": [["As", 3.47]], "As_at_the_top": {"height_A": 0.36, "neighbours_A": {"Si": [2.39, 2.49, 2.62, 2.63, 2.83, 2.96]}, "next_atom_beyond_those_A": 3.24, "Voronoi_volume_A3": 20.9, "moment_muB": 0.26}, "levels": {"r²SCAN": {"highest_filled": {"eV": 0.15, "share_near_the_defect": 0.53}, "lowest_empty": {"eV": 0.55, "share_near_the_defect": 0.52}, "cell_moment_muB": 1.0}, "HSE06": {"highest_filled": {"eV": 0.25, "share_near_the_defect": 0.56}, "lowest_empty": {"eV": 0.88, "share_near_the_defect": 0.53}, "cell_moment_muB": 1.0}}, "top_over_its_two_ends_eV": {"r²SCAN": [2.12, 0.43]}, "top_over_the_lowest_form_eV": {"r²SCAN": 2.35}}], "lowest_route_along_[-111]": {"hops_in_a_repeat": 3, "repeat_A": {"[-111]": 3.14, "[1-45]": 5.88}, "highest_hop": 2, "migration_barrier_eV": {"r²SCAN": 2.35, "HSE06": 2.37, "DD-PBE0": 2.12, "PBEsol": 1.77}}, "lowest_route_along_[1-45]": {"hops_in_a_repeat": 3, "repeat_A": {"[-111]": 3.14, "[1-45]": 5.88}, "highest_hop": 2, "migration_barrier_eV": {"r²SCAN": 2.35, "HSE06": 2.37, "DD-PBE0": 2.12, "PBEsol": 1.77}}}], "result": {"in the perfect crystal": {"migration_barrier_eV": {"r²SCAN": 0.16, "HSE06": 0.18, "DD-PBE0": 0.21, "PBEsol": 0.24}}, "along [-111]": {"migration_barrier_eV": {"r²SCAN": 2.35, "HSE06": 2.37, "DD-PBE0": 2.12, "PBEsol": 1.77}}, "along [1-45]": {"migration_barrier_eV": {"r²SCAN": 2.35, "HSE06": 2.37, "DD-PBE0": 2.12, "PBEsol": 1.77}}, "segregation_energy_eV_negative_if_bound": {"r²SCAN": -3.52, "HSE06": -3.46, "DD-PBE0": -3.2, "PBEsol": -2.83}, "easiest_top_over_the_lowest_state_in_the_perfect_crystal_eV": {"r²SCAN": -1.17, "HSE06": -1.09, "DD-PBE0": -1.08, "PBEsol": -1.05}, "easiest_direction_less_the_perfect_crystal_eV": {"r²SCAN": 2.19, "HSE06": 2.19, "DD-PBE0": 1.91, "PBEsol": 1.53}, "agreement": "The methods agree on the sign. In r²SCAN, HSE06, DD-PBE0 and PBEsol the migration barrier is higher along the boundary. They span 0.66 eV, or 30% of the largest.", "with_the_segregation_energy_counted": {"about": "That difference plus the segregation energy is the change in the activation energy of the flux that this defect carries, while it's dilute and in equilibrium with the perfect crystal. A strongly bound one soon fills its sites, and then gains less. Another defect may carry more.", "easiest_direction_less_the_perfect_crystal_eV": {"r²SCAN": -1.33, "HSE06": -1.27, "DD-PBE0": -1.29, "PBEsol": -1.3}, "agreement": "The methods agree on the sign. In r²SCAN, HSE06, DD-PBE0 and PBEsol that flux has a lower activation energy along the boundary. They span 0.06 eV, or 5% of the largest."}, "log10_rates": {"about": "The common logarithm of (kT/h) exp(−E/kT), per second, with that migration barrier as E. The prefactor is assumed, and entropies and correlation are left out, so it may be off by a few powers of ten. It's for a defect that is already there.", "at_400_C": {"easiest direction": {"r²SCAN": -4.4, "HSE06": -4.6, "DD-PBE0": -2.7, "PBEsol": -0.1, "spread": 4.5}, "perfect crystal": {"r²SCAN": 11.9, "HSE06": 11.8, "DD-PBE0": 11.6, "PBEsol": 11.4, "spread": 0.5}}, "at_1000_C": {"easiest direction": {"r²SCAN": 4.1, "HSE06": 4.0, "DD-PBE0": 5.0, "PBEsol": 6.4, "spread": 2.4}, "perfect crystal": {"r²SCAN": 12.8, "HSE06": 12.7, "DD-PBE0": 12.6, "PBEsol": 12.5, "spread": 0.3}}}}, "structures": {"of": "As as an interstitial, or on a site beside an interstitial Si atom, at the boundary, relaxed in r²SCAN", "cell_A": [[12.5729, -5.8805, 0.0], [3.1432, 11.7609, 0.0], [0.0, 0.0, 30.6674]], "boundary_at_z_A": 15.33, "symbols": "Si Si Si Si Si Si Si Si Si Si Si Si Si Si Si Si Si Si Si Si Si Si Si Si Si Si Si Si Si Si Si Si Si Si Si Si Si Si Si Si Si Si Si Si Si Si Si Si Si Si Si Si Si Si Si Si Si Si Si Si Si Si Si Si Si Si Si Si Si Si Si Si Si Si Si Si Si Si Si Si Si Si Si Si Si Si Si Si Si Si Si Si Si Si Si Si Si Si Si Si Si Si Si Si Si Si Si Si Si Si Si Si Si Si Si Si Si Si Si Si Si Si Si Si Si Si Si Si Si Si Si Si Si Si Si Si Si Si Si Si Si Si Si Si Si Si Si Si Si Si Si Si Si Si Si Si Si Si Si Si Si Si Si Si Si Si Si Si Si Si Si Si Si Si Si Si Si Si Si Si Si Si Si Si Si Si Si Si Si Si Si Si Si Si Si Si Si Si Si Si Si Si Si Si Si Si Si Si Si Si Si Si Si Si Si Si Si Si Si Si Si Si Si Si Si Si Si Si Si Si Si Si Si Si Si Si Si Si Si Si Si Si Si Si Si Si Si Si Si Si Si Si As", "lowest_form_A": [[3.54, 4.11, 0.16], [2.74, 6.13, 0.96], [0.42, 6.31, 1.09], [0.44, 2.55, 1.24], [-0.37, 8.4, 1.69], [2.58, 3.0, 29.02], [0.3, 2.9, 29.39], [0.38, 6.83, 29.52], [2.65, 7.54, 29.79], [2.7, 9.84, 30.5], [12.96, 4.11, 0.16], [12.17, 6.13, 0.96], [9.85, 6.31, 1.09], [9.87, 2.55, 1.24], [9.06, 8.4, 1.69], [12.01, 3.0, 29.02], [9.72, 2.9, 29.39], [9.81, 6.83, 29.52], [12.08, 7.54, 29.79], [12.13, 9.84, 30.5], [9.82, 9.99, 0.16], [9.02, 12.01, 0.96], [6.7, 12.19, 1.09], [6.73, 8.43, 1.24], [5.92, 14.28, 1.69], [8.86, 8.88, 29.02], [6.58, 8.78, 29.39], [6.67, 12.71, 29.52], [8.94, 13.42, 29.79], [8.99, 15.72, 30.5], [3.51, 10.39, 2.04], [-0.45, 4.5, 2.2], [-0.31, 0.8, 2.73], [3.65, 6.7, 2.99], [2.76, 8.8, 3.61], [0.42, 8.82, 3.8], [0.42, 4.99, 4.36], [2.79, 5.06, 4.43], [0.44, 1.22, 4.99], [-0.36, 7.07, 5.14], [3.58, 9.24, 5.77], [-0.34, 3.31, 5.8], [2.79, 11.33, 6.5], [3.58, 5.47, 6.59], [2.79, 7.58, 7.25], [0.44, 7.5, 7.3], [0.44, 3.73, 7.99], [2.8, 3.77, 8.02], [-2.68, 5.89, 8.58], [-0.32, 5.82, 8.77], [-0.35, 2.06, 9.43], [3.58, 8.0, 9.42], [3.58, 4.21, 10.2], [2.79, 10.07, 10.22], [2.84, 6.36, 10.91], [0.48, 6.24, 10.99], [-0.35, 8.34, 11.58], [0.43, 2.46, 11.61], [-0.37, 4.52, 12.42], [3.58, 10.48, 12.46], [3.72, 6.9, 13.05], [-0.32, 0.83, 13.15], [0.59, 8.76, 13.69], [2.88, 8.88, 14.05], [2.91, 5.07, 14.14], [-0.38, 4.02, 14.77], [0.33, 1.81, 15.24], [-0.38, 7.62, 15.48], [0.4, 5.58, 16.29], [2.71, 5.42, 16.38], [2.7, 9.22, 16.57], [3.51, 3.35, 17.02], [-0.37, 1.3, 17.46], [3.57, 7.24, 17.52], [3.47, 10.91, 18.13], [-0.46, 5.08, 18.39], [0.39, 2.96, 18.98], [2.73, 2.93, 19.15], [2.75, 6.77, 19.72], [0.39, 6.72, 19.82], [2.71, 10.51, 20.38], [3.52, 4.67, 20.5], [-0.42, 2.52, 21.15], [3.51, 8.44, 21.17], [0.37, 0.43, 21.87], [-0.41, 6.3, 21.98], [0.37, 4.18, 22.63], [2.73, 4.24, 22.67], [2.72, 8.02, 23.35], [0.37, 7.98, 23.41], [5.86, 5.92, 24.08], [3.5, 5.93, 24.11], [3.51, 9.7, 24.78], [-0.42, 3.76, 24.8], [-0.41, 7.55, 25.58], [0.38, 1.68, 25.6], [0.35, 5.41, 26.26], [2.71, 5.52, 26.28], [3.51, 3.42, 26.93], [2.74, 9.3, 26.95], [3.56, 7.22, 27.69], [-0.4, 1.27, 27.82], [-0.45, 4.95, 28.43], [3.48, 10.9, 28.52], [12.94, 10.38, 2.03], [8.98, 4.5, 2.2], [9.11, 0.8, 2.7], [13.08, 6.7, 2.98], [12.19, 8.79, 3.6], [9.85, 8.83, 3.8], [9.85, 5.0, 4.36], [12.22, 5.05, 4.42], [9.88, 1.24, 4.93], [9.07, 7.09, 5.14], [13.02, 9.23, 5.75], [9.08, 3.31, 5.78], [12.22, 11.35, 6.42], [13.01, 5.45, 6.57], [12.22, 7.56, 7.22], [9.86, 7.53, 7.3], [9.87, 3.74, 7.96], [12.22, 3.73, 7.97], [6.72, 5.84, 8.7], [9.08, 5.82, 8.72], [9.08, 2.06, 9.4], [13.01, 7.98, 9.37], [13.01, 4.15, 10.13], [12.22, 10.11, 9.99], [12.23, 6.27, 10.77], [9.87, 6.23, 10.9], [9.09, 8.35, 11.52], [9.85, 2.47, 11.58], [9.04, 4.54, 12.33], [13.01, 10.55, 12.11], [13.06, 6.69, 12.9], [9.1, 0.83, 13.11], [9.97, 8.77, 13.62], [12.26, 8.8, 13.44], [12.21, 4.94, 14.18], [9.94, 4.2, 14.45], [9.88, 1.87, 15.13], [9.12, 7.67, 15.5], [9.84, 5.61, 16.28], [12.16, 5.47, 16.42], [12.15, 9.25, 17.16], [12.93, 3.35, 17.01], [9.08, 1.35, 17.39], [13.03, 7.17, 17.7], [12.92, 11.05, 18.41], [8.93, 5.06, 18.33], [9.82, 2.96, 18.96], [12.17, 2.93, 19.15], [12.15, 6.72, 19.82], [9.78, 6.7, 19.8], [12.14, 10.58, 20.56], [12.95, 4.63, 20.55], [9.01, 2.54, 21.14], [12.93, 8.45, 21.21], [9.8, 0.49, 21.99], [9.0, 6.29, 21.96], [9.8, 4.18, 22.63], [12.15, 4.21, 22.71], [12.15, 8.02, 23.38], [9.79, 8.0, 23.38], [15.3, 5.92, 24.08], [12.94, 5.93, 24.12], [12.94, 9.71, 24.8], [9.01, 3.76, 24.8], [9.01, 7.56, 25.55], [9.81, 1.7, 25.65], [9.78, 5.42, 26.25], [12.14, 5.52, 26.29], [12.95, 3.42, 26.94], [12.17, 9.3, 26.96], [12.99, 7.22, 27.69], [9.02, 1.27, 27.85], [8.98, 4.96, 28.42], [12.91, 10.9, 28.52], [9.79, 16.27, 2.03], [5.84, 10.38, 2.2], [5.97, 6.68, 2.73], [9.94, 12.59, 2.98], [9.05, 14.68, 3.61], [6.7, 14.71, 3.8], [6.7, 10.88, 4.36], [9.07, 10.94, 4.43], [6.73, 7.1, 4.98], [5.92, 12.97, 5.15], [9.87, 15.11, 5.77], [5.94, 9.19, 5.78], [9.08, 17.2, 6.5], [9.87, 11.36, 6.58], [9.08, 13.46, 7.26], [6.72, 13.41, 7.32], [6.72, 9.62, 7.96], [9.07, 9.65, 7.99], [3.58, 11.72, 8.72], [5.94, 11.7, 8.74], [5.93, 7.93, 9.39], [9.87, 13.89, 9.43], [9.87, 10.1, 10.15], [9.07, 15.96, 10.24], [9.1, 12.22, 10.88], [6.75, 12.12, 10.91], [5.93, 14.22, 11.55], [6.74, 8.36, 11.54], [5.91, 10.42, 12.32], [9.85, 16.38, 12.47], [9.88, 12.7, 13.06], [6.06, 6.78, 13.15], [6.77, 14.67, 13.67], [9.09, 14.75, 14.04], [9.08, 10.83, 14.17], [6.81, 10.12, 14.44], [6.8, 7.82, 15.17], [5.82, 13.57, 15.49], [6.67, 11.53, 16.26], [9.01, 11.35, 16.42], [8.99, 15.08, 16.57], [9.79, 9.26, 17.08], [5.92, 7.25, 17.36], [9.89, 13.14, 17.55], [9.75, 16.84, 18.07], [5.8, 10.94, 18.32], [6.65, 8.83, 18.96], [8.99, 8.81, 19.19], [9.02, 12.65, 19.72], [6.65, 12.58, 19.78], [9.0, 16.42, 20.34], [9.79, 10.56, 20.53], [5.86, 8.41, 21.14], [9.79, 14.34, 21.15], [6.65, 6.32, 21.86], [5.87, 12.17, 21.94], [6.65, 10.07, 22.63], [9.0, 10.12, 22.7], [9.01, 13.91, 23.34], [6.65, 13.88, 23.37], [12.15, 11.83, 24.16], [9.79, 11.83, 24.12], [9.8, 15.59, 24.78], [5.87, 9.64, 24.79], [5.87, 13.44, 25.55], [6.66, 7.56, 25.6], [6.63, 11.3, 26.25], [8.98, 11.4, 26.28], [9.8, 9.3, 26.93], [9.02, 15.18, 26.95], [9.84, 13.1, 27.69], [5.88, 7.15, 27.82], [5.84, 10.84, 28.43], [9.77, 16.78, 28.51], [-2.72, 4.23, 15.19]], "top_of_the_easiest_route_A": [[3.54, 4.11, 0.16], [2.74, 6.13, 0.96], [0.42, 6.31, 1.09], [0.44, 2.55, 1.24], [-0.37, 8.4, 1.69], [2.58, 3.0, 29.02], [0.3, 2.9, 29.39], [0.38, 6.83, 29.52], [2.65, 7.54, 29.79], [2.7, 9.84, 30.5], [12.96, 4.11, 0.16], [12.17, 6.13, 0.96], [9.85, 6.31, 1.09], [9.87, 2.55, 1.24], [9.06, 8.4, 1.69], [12.01, 3.0, 29.02], [9.72, 2.9, 29.39], [9.81, 6.83, 29.52], [12.08, 7.54, 29.79], [12.13, 9.84, 30.5], [9.82, 9.99, 0.16], [9.02, 12.01, 0.96], [6.7, 12.19, 1.09], [6.73, 8.43, 1.24], [5.92, 14.28, 1.69], [8.86, 8.88, 29.02], [6.58, 8.78, 29.39], [6.67, 12.71, 29.52], [8.94, 13.42, 29.79], [8.99, 15.72, 30.5], [3.51, 10.38, 2.03], [-0.45, 4.5, 2.2], [-0.31, 0.8, 2.73], [3.66, 6.7, 2.98], [2.77, 8.79, 3.61], [0.43, 8.83, 3.8], [0.43, 4.99, 4.34], [2.8, 5.05, 4.43], [0.45, 1.22, 4.98], [-0.35, 7.08, 5.13], [3.6, 9.22, 5.77], [-0.33, 3.31, 5.77], [2.81, 11.31, 6.49], [3.59, 5.46, 6.58], [2.8, 7.56, 7.25], [0.45, 7.51, 7.29], [0.46, 3.74, 7.94], [2.82, 3.76, 8.01], [-2.68, 5.83, 8.72], [-0.32, 5.82, 8.72], [-0.33, 2.05, 9.34], [3.6, 7.98, 9.41], [3.61, 4.2, 10.19], [2.8, 10.05, 10.2], [2.84, 6.34, 10.89], [0.48, 6.24, 10.89], [-0.33, 8.33, 11.57], [0.46, 2.47, 11.48], [-0.37, 4.53, 12.27], [3.6, 10.46, 12.41], [3.69, 6.87, 13.04], [-0.3, 0.83, 12.97], [0.59, 8.74, 13.68], [2.88, 8.87, 14.04], [2.95, 5.02, 14.16], [0.71, 4.29, 14.29], [0.68, 1.94, 14.79], [-0.36, 7.62, 15.48], [0.45, 5.57, 16.24], [2.77, 5.47, 16.41], [2.7, 9.22, 16.55], [3.53, 3.38, 17.04], [-0.49, 1.43, 17.51], [3.59, 7.28, 17.56], [3.44, 10.98, 18.04], [-0.51, 5.07, 18.3], [0.36, 3.0, 19.01], [2.72, 2.94, 19.15], [2.72, 6.78, 19.71], [0.35, 6.71, 19.77], [2.69, 10.56, 20.33], [3.5, 4.69, 20.5], [-0.45, 2.54, 21.17], [3.47, 8.47, 21.15], [0.35, 0.45, 21.86], [-0.43, 6.3, 21.94], [0.35, 4.2, 22.64], [2.71, 4.24, 22.67], [2.69, 8.04, 23.34], [0.34, 7.99, 23.38], [5.84, 5.93, 24.08], [3.48, 5.95, 24.1], [3.5, 9.71, 24.77], [-0.43, 3.76, 24.8], [-0.43, 7.56, 25.56], [0.37, 1.69, 25.59], [0.33, 5.42, 26.26], [2.69, 5.52, 26.28], [3.5, 3.42, 26.92], [2.73, 9.31, 26.94], [3.55, 7.22, 27.68], [-0.41, 1.27, 27.82], [-0.45, 4.96, 28.43], [3.48, 10.91, 28.51], [12.94, 10.38, 2.04], [8.99, 4.5, 2.21], [9.12, 0.8, 2.73], [13.08, 6.7, 2.98], [12.2, 8.79, 3.61], [9.85, 8.82, 3.81], [9.86, 4.99, 4.37], [12.23, 5.05, 4.44], [9.88, 1.22, 4.99], [9.08, 7.08, 5.15], [13.02, 9.23, 5.77], [9.1, 3.3, 5.8], [12.24, 11.32, 6.51], [13.02, 5.46, 6.59], [12.23, 7.57, 7.26], [9.88, 7.52, 7.32], [9.88, 3.72, 7.98], [12.24, 3.74, 7.99], [6.74, 5.83, 8.71], [9.1, 5.81, 8.74], [9.1, 2.04, 9.43], [13.03, 7.99, 9.42], [13.02, 4.16, 10.16], [12.25, 10.06, 10.25], [12.25, 6.29, 10.84], [9.9, 6.22, 10.91], [9.13, 8.33, 11.58], [9.88, 2.43, 11.6], [9.07, 4.52, 12.34], [13.02, 10.45, 12.5], [13.05, 6.75, 13.0], [9.14, 0.82, 13.18], [10.04, 8.74, 13.7], [12.35, 8.76, 14.05], [12.24, 4.93, 14.18], [9.96, 4.21, 14.46], [9.9, 1.9, 15.18], [9.05, 7.64, 15.5], [9.84, 5.61, 16.29], [12.16, 5.45, 16.43], [12.04, 9.25, 16.76], [12.94, 3.34, 17.02], [9.07, 1.37, 17.39], [12.89, 7.23, 17.7], [12.86, 10.98, 18.17], [8.92, 5.06, 18.34], [9.81, 2.97, 18.96], [12.16, 2.94, 19.15], [12.06, 6.73, 19.83], [9.71, 6.7, 19.83], [12.13, 10.56, 20.41], [12.92, 4.66, 20.53], [8.99, 2.53, 21.14], [12.9, 8.46, 21.18], [9.78, 0.45, 21.9], [8.95, 6.29, 21.98], [9.78, 4.19, 22.63], [12.14, 4.23, 22.69], [12.12, 8.03, 23.36], [9.77, 8.0, 23.38], [15.28, 5.93, 24.07], [12.92, 5.94, 24.1], [12.93, 9.72, 24.79], [9.0, 3.76, 24.8], [9.0, 7.56, 25.55], [9.8, 1.69, 25.61], [9.77, 5.42, 26.25], [12.12, 5.52, 26.28], [12.93, 3.42, 26.92], [12.16, 9.3, 26.95], [12.98, 7.22, 27.69], [9.02, 1.27, 27.83], [8.98, 4.96, 28.42], [12.91, 10.91, 28.52], [9.8, 16.26, 2.04], [5.84, 10.38, 2.21], [5.98, 6.68, 2.73], [9.94, 12.58, 2.99], [9.06, 14.67, 3.62], [6.71, 14.7, 3.8], [6.72, 10.87, 4.36], [9.09, 10.93, 4.44], [6.74, 7.1, 4.99], [5.94, 12.96, 5.15], [9.88, 15.1, 5.78], [5.96, 9.18, 5.8], [9.09, 17.2, 6.5], [9.88, 11.34, 6.6], [9.09, 13.45, 7.27], [6.74, 13.4, 7.32], [6.75, 9.61, 7.98], [9.1, 9.64, 8.02], [3.6, 11.7, 8.69], [5.96, 11.69, 8.74], [5.96, 7.92, 9.42], [9.88, 13.87, 9.44], [9.9, 10.07, 10.2], [9.1, 15.95, 10.24], [9.13, 12.21, 10.9], [6.77, 12.12, 10.92], [5.97, 14.22, 11.58], [6.77, 8.34, 11.58], [5.93, 10.41, 12.32], [9.89, 16.37, 12.48], [9.93, 12.66, 13.09], [6.03, 6.76, 13.14], [6.92, 14.66, 13.68], [9.2, 14.73, 14.05], [9.1, 10.8, 14.2], [6.82, 10.1, 14.44], [6.75, 7.8, 15.16], [5.99, 13.54, 15.51], [6.71, 11.49, 16.29], [9.02, 11.33, 16.43], [9.01, 15.09, 16.57], [9.71, 9.23, 17.07], [5.92, 7.26, 17.37], [9.88, 13.14, 17.56], [9.74, 16.84, 18.08], [5.76, 10.96, 18.32], [6.63, 8.86, 18.97], [8.96, 8.82, 19.2], [9.01, 12.66, 19.72], [6.63, 12.6, 19.78], [8.98, 16.43, 20.34], [9.78, 10.57, 20.51], [5.82, 8.42, 21.14], [9.77, 14.34, 21.15], [6.6, 6.32, 21.87], [5.85, 12.18, 21.94], [6.64, 10.07, 22.62], [8.99, 10.13, 22.68], [8.99, 13.92, 23.33], [6.64, 13.88, 23.36], [12.14, 11.81, 24.1], [9.78, 11.83, 24.1], [9.78, 15.59, 24.78], [5.85, 9.64, 24.79], [5.86, 13.44, 25.54], [6.65, 7.57, 25.6], [6.62, 11.3, 26.24], [8.98, 11.41, 26.28], [9.79, 9.3, 26.92], [9.01, 15.18, 26.95], [9.84, 13.1, 27.68], [5.87, 7.15, 27.82], [5.84, 10.84, 28.42], [9.76, 16.79, 28.51], [-1.32, 2.91, 15.69]]}, "run_times": ["search for forms and paths on the learned potential PET-MAD (253 atoms): 5,088 s on 16 vCPUs (Intel Xeon).", "r²SCAN relaxations of forms, paths and saddles in the DFT code, 26 runs (217 to 253 atoms): 93 to 2,230 s each on 16 vCPUs (AMD EPYC).", "search for forms and paths on the learned potential PET-MAD, 15 runs (217 to 253 atoms): 4 to 12,451 s each on 8 vCPUs (AMD EPYC, Intel Xeon).", "r²SCAN single point, with a search for lower electronic states, in the DFT code, 4 runs (217 to 253 atoms): 26 to 41 s each on one H100.", "r²SCAN single point, with a search for lower electronic states, in the DFT code, 5 runs (217 to 253 atoms): 14 to 27 s each on one H200.", "HSE06 stresses of the perfect crystal, for its lattice, in the DFT code (2 atoms): 7 s on 16 vCPUs (AMD EPYC).", "HSE06 single point, with a search for lower electronic states, in the DFT code, 5 runs (217 to 253 atoms): 26 to 41 s each on one H200.", "HSE06 single point, with a search for lower electronic states, in the DFT code, 2 runs (216 to 253 atoms): 27 to 38 s each on one H100.", "r²SCAN electronic permittivity of the perfect crystal (2 atoms): 3 s on 16 vCPUs (AMD EPYC).", "DD-PBE0 stresses of the perfect crystal, for its lattice, in the DFT code (2 atoms): 12 s on 16 vCPUs (AMD EPYC).", "DD-PBE0 single point, with a search for lower electronic states, in the DFT code, 5 runs (216 to 253 atoms): 28 to 45 s each on one H200.", "PBEsol stresses of the perfect crystal, for its lattice, in the DFT code (2 atoms): 3 s on 16 vCPUs (AMD EPYC).", "PBEsol single point, with a search for lower electronic states, in the DFT code, 7 runs (216 to 253 atoms): 182 to 1,056 s each on 8 vCPUs (AMD EPYC).", "DD-PBE0 single point, with a search for lower electronic states, in the DFT code, 2 runs (217 to 252 atoms): 29 to 32 s each on one H100.", "r²SCAN band edges of the perfect crystal (2 atoms): 3 s on 16 vCPUs (AMD EPYC).", "HSE06 band edges of the perfect crystal (2 atoms): 5 s on 16 vCPUs (AMD EPYC).", "DD-PBE0 band edges of the perfect crystal (2 atoms): 5 s on 16 vCPUs (AMD EPYC).", "PBEsol band edges of the perfect crystal (2 atoms): 3 s on 16 vCPUs (AMD EPYC).", "r²SCAN single point, with a search for lower electronic states, in the DFT code (216 atoms): 206 s on 16 vCPUs (AMD EPYC)."]}